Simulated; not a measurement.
{"material": "P-4m2 InGaSb₂(001) [zincblende (100)] on F-43m CuI(110)", "family": "junctions of semiconductors and insulators", "design": {"substrate": "CuI", "film": "InGaSb2", "fit": 1}, "method": "One abrupt interface between two stoichiometric slabs in vacuum, at 0 K, with the film strained to the substrate. Indices are on the axes of each space group's standard setting. Each crystal was relaxed beforehand in r²SCAN+rVV10 in VASP. The learned potential PET-MAD ranked its faces and endings, and with D3 chose the arrangement, and but for magnetic metals and some other magnets set the film's thinning and inner displacements and each slab's far face, which DFT holds as they are. r²SCAN+rVV10 in our DFT code (PAW, 480 eV, dipole correction) relaxed up to 6 Å on each side of the interface, and the same atoms of each slab alone, for up to three pairs of endings. The values are those of the pair with the highest work of separation less the cost of its two cuts, which is the potential's less what the bare slabs gain in DFT. Band edges are those of the unstrained bulk crystals in HSE06, plus any spin–orbit shift from r²SCAN in VASP, lined up by the atoms' potentials in each slab's middle, and followed to the interface along any field there.", "check_against_measurements": {"summary": "The valence offsets were compared with published measurements on 103 pairs, whatever face was measured, and the conduction offsets on 40, many of them derived from measured gaps. They were 0.91 and 0.93 eV off (root mean square). Half of the valence offsets were within 0.38 eV, but 19 missed by over 1 eV, and the worst by 3.9 eV. Sorted afterwards, those with a face that is said to be made neutral by a partly filled plane, or with a warning of a field, did no better than predicting no change, and those with a gap of over 6 eV were about 1.2 eV off. The work and the dipole are unchecked. About a fifth of the library was added after this comparison: most of its magnets, ordered alloys and semimetals, every crystal of over 24 atoms, and those with Pr, Nd or a noble gas.", "properties": {"valence offset": {"bar": "missed, with a mean error in a change of 0.92 eV, against a bar of 0.35 and 1.76 for predicting no change", "least_change_taken_as_resolved": "0.95 eV"}, "conduction offset": {"bar": "missed, with a mean error in a change of 0.70 eV, against a bar of 0.35 and 1.42 for predicting no change", "least_change_taken_as_resolved": "0.95 eV"}}}, "warnings": ["Under this face, InGaSb₂'s ordered cell has planes with unlike shares of In and Ga, where a random alloy's are alike. So its bare levels and the values belong to this ordering and ending, and needn't be the alloy's.", "InGaSb₂ is a small ordered cell, which stands for a crystal whose mixed atoms are usually disordered. Its gap and band edges may differ from a random one's by a few tenths of an eV.", "Nothing tests how far the two crystals would react in time, or whether this interface could be grown. Other faces, endings or oxygen contents can give very different values."], "caution": "Some of these results are doubtful; see the notes after them.", "substrate": {"formula": "CuI", "space_group": "F-43m", "lattice_lengths_A": [5.985, 5.985, 5.985], "face": "(110)", "cells_in_the_ending": 1, "outer_planes_before_relaxing": "CuI, CuI at 2.1 Å", "on_the_relaxed_bare_face": "each element's outermost atom lies at a depth of 0.0 Å for I and 1.2 Å for Cu", "hse06_gap_eV": 2.56, "r2scan_rvv10_gap_without_spin_orbit_coupling_eV": 1.67, "spin_orbit_coupling_included": true, "bare_ionisation_energy_eV": 5.46, "bare_electron_affinity_eV": 2.91}, "film": {"formula": "InGaSb2", "space_group": "P-4m2", "lattice_lengths_A": [4.445, 4.445, 6.388], "face": "(001)", "cells_in_the_ending": 2, "outer_planes_before_relaxing": "In, Sb₂ at 1.7 Å", "on_the_relaxed_bare_face": "each element's outermost atom lies at a depth of 0.0 Å for In, 0.3 Å for Sb and 1.9 Å for Ga", "note": "The lattice lengths are the unstrained crystal's, and the bare levels the strained film's.", "hse06_gap_eV": 0.11, "r2scan_rvv10_gap_without_spin_orbit_coupling_eV": 0.06, "spin_orbit_coupling_included": true, "bare_ionisation_energy_eV": 4.06, "bare_electron_affinity_eV": 3.95}, "fit": "4 cells of InGaSb₂(001) on 3 of CuI(110), with [1-10] along [001], in 76.0 Å² and 118 atoms; the film is strained by +1.0% and −4.8% in the plane and +2.1% along its normal", "values": {"valence_offset_eV": 0.65, "conduction_offset_eV": -1.79, "work_of_separation_J_per_m2": 0.44, "shortest_distance_across_A": 2.48, "interface_dipole_eV": -0.75, "alignment": "straddling (type I), with the lower conduction edge in InGaSb₂ and the higher valence edge in InGaSb₂"}, "standard_errors": {"valence_offset_eV": 0.2, "conduction_offset_eV": 0.2, "interface_dipole_eV": 0.2}, "definitions": {"valence_offset_eV": "The film's valence edge less the substrate's.", "conduction_offset_eV": "The film's conduction edge less the substrate's.", "work_of_separation_J_per_m2": "The energy to part the interface into two relaxed slabs, with the film still strained.", "shortest_distance_across_A": "The shortest distance between an atom of the substrate and one of the film.", "interface_dipole_eV": "How far joining raises the film's levels against the substrate's, from where a common vacuum level puts them.", "standard_errors": "Rough allowances for tied endings, a field in a slab, charge in r²SCAN's bands or a semimetal's gap on the k-mesh. They aren't statistical, and leave out the method's own error."}, "search": ["the learned potential PET-MAD, with D3's dispersion, relaxed 32 placings of 2 pairs of endings, and has a work of separation of 0.41 J/m² for this one", "CuI ends, before relaxing and in one cell of its face, in CuI, CuI at 2.1 Å", "InGaSb₂(001) is made neutral by a partly filled outer plane, and ends, before relaxing and in 2 cells of its face, in In, Sb₂ at 1.7 Å", "InGaSb₂'s indices are on its ordered cell's axes, and its (001) is the (100) face of its parent zincblende"], "other_endings": ["in the same DFT with InGaSb₂ ending in Ga, Sb₂ at 1.5 Å, which ranks 0.16 J/m² behind: valence offset +0.58 eV, conduction offset −1.86 eV, dipole −0.58 eV and work of separation 0.25 J/m², with a bare ionisation energy of 4.31 eV for InGaSb₂ and Ga–Cu nearest across (its joined cell's furthest atom, of Cu, moved 2.25 Å; less sure, for charge in r²SCAN's own bands, a rearranged joined cell and a rearranged bare slab)"], "bonding": "shortest distance across 2.48 Å (Sb–Cu, the film's atom first); contacts within 1.17 times their covalent radii and 0.7 Å of both atoms' shortest: Sb–Cu 3.9 per nm² at 2.48–2.57 Å, In–Cu 2.6 per nm² at 2.56–2.63 Å, In–I 1.3 per nm² at 3.15 Å", "structure": {"cell_A": [[0.0, 5.985, 0.0], [-12.696, 0.0, 0.0], [0.0, 0.0, 57.6]], "symbols": "Cu I Cu I Cu I Cu I Cu I Cu I Cu I Cu I Cu I Cu I Cu I Cu I Cu I Cu I Cu I Cu I Cu I Cu I Cu I Cu I Cu I Cu I Cu I Cu I Cu I Cu I Cu I In Sb Sb Ga Ga Sb Sb In In Sb Sb Ga Ga Sb Sb In In Sb Sb Ga Ga Sb Sb In In Sb Sb Ga Ga Sb Sb In In Sb Sb Ga Ga Sb Sb In In Sb Sb Ga Ga Sb Sb In In Sb Sb Ga Ga Sb Sb In In Sb Sb Ga Ga Sb Sb In", "substrate_atoms": 54, "positions_from_the_learned_potential_A": [[-8.48, 0.67, 8.3], [-6.36, 1.43, 7.11], [-6.33, 2.72, 9.29], [-8.45, 4.35, 9.42], [-8.46, 5.94, 11.42], [-6.34, 1.45, 11.54], [-6.35, 2.99, 13.62], [-8.46, 4.49, 13.62], [-8.46, 0.0, 15.73], [-6.35, 1.5, 15.73], [-6.35, 2.99, 17.85], [-8.46, 4.49, 17.85], [-8.49, 0.03, 19.94], [-6.34, 1.46, 19.91], [-6.27, 2.99, 21.99], [-8.46, 4.43, 21.96], [-8.39, 0.02, 24.0], [-6.26, 1.44, 24.03], [-4.25, 0.67, 8.3], [-2.13, 1.43, 7.11], [-2.09, 2.72, 9.29], [-4.22, 4.35, 9.42], [-4.23, 5.94, 11.42], [-2.11, 1.45, 11.54], [-2.12, 2.99, 13.62], [-4.23, 4.49, 13.62], [-4.23, 0.0, 15.73], [-2.12, 1.5, 15.73], [-2.12, 2.99, 17.85], [-4.23, 4.49, 17.85], [-4.2, 5.95, 20.0], [-2.11, 1.49, 19.94], [-2.13, 3.04, 22.03], [-4.24, 4.53, 22.13], [-4.2, 0.11, 25.05], [-2.14, 1.48, 24.13], [-0.02, 0.67, 8.3], [-10.6, 1.43, 7.11], [-10.56, 2.72, 9.29], [-12.68, 4.35, 9.42], [-12.69, 5.94, 11.42], [-10.58, 1.45, 11.54], [-10.58, 2.99, 13.62], [0.0, 4.49, 13.62], [0.0, 0.0, 15.73], [-10.58, 1.5, 15.73], [-10.58, 2.99, 17.85], [0.0, 4.49, 17.85], [-0.02, 5.91, 20.04], [-10.62, 1.49, 19.97], [-10.68, 3.02, 22.07], [-0.03, 4.53, 22.19], [-11.98, 1.32, 26.33], [-10.36, 1.74, 24.31], [-5.92, 1.27, 50.49], [-1.48, 5.41, 50.24], [-4.0, 3.12, 50.25], [-12.27, 4.26, 48.67], [-2.75, 1.27, 48.7], [-4.35, 5.78, 47.13], [-1.15, 2.74, 47.13], [-5.93, 1.26, 45.4], [-2.75, 4.26, 45.4], [-1.16, 5.75, 43.65], [-4.34, 2.76, 43.65], [-12.27, 4.26, 42.13], [-2.75, 1.26, 42.13], [-4.34, 5.75, 40.62], [-1.16, 2.76, 40.62], [-5.93, 1.26, 38.87], [-2.75, 4.26, 38.87], [-1.16, 5.75, 37.13], [-4.34, 2.76, 37.13], [-12.27, 4.26, 35.61], [-2.75, 1.26, 35.61], [-4.34, 5.75, 34.09], [-1.16, 2.76, 34.09], [-5.93, 1.26, 32.35], [-2.75, 4.26, 32.35], [-1.24, 5.8, 30.58], [-4.32, 2.81, 30.61], [-12.29, 4.26, 29.17], [-2.83, 1.32, 28.98], [-4.93, 0.28, 27.51], [-0.99, 2.67, 27.58], [-2.77, 4.1, 25.83], [-12.27, 1.27, 50.49], [-7.83, 5.41, 50.24], [-10.35, 3.12, 50.25], [-5.92, 4.26, 48.67], [-9.09, 1.27, 48.7], [-10.69, 5.78, 47.13], [-7.5, 2.74, 47.13], [-12.27, 1.26, 45.4], [-9.1, 4.26, 45.4], [-7.51, 5.75, 43.65], [-10.69, 2.76, 43.65], [-5.93, 4.26, 42.13], [-9.1, 1.26, 42.13], [-10.69, 5.75, 40.62], [-7.51, 2.76, 40.62], [-12.27, 1.26, 38.87], [-9.1, 4.26, 38.87], [-7.51, 5.75, 37.13], [-10.69, 2.76, 37.13], [-5.93, 4.26, 35.61], [-9.1, 1.26, 35.61], [-10.69, 5.75, 34.09], [-7.51, 2.76, 34.09], [-12.27, 1.26, 32.35], [-9.1, 4.26, 32.35], [-7.51, 5.72, 30.65], [-10.65, 2.73, 30.62], [-5.95, 4.27, 29.09], [-9.12, 1.14, 29.08], [-10.65, 5.57, 27.59], [-7.18, 2.38, 27.68], [-8.6, 4.26, 25.86]], "relaxed_positions_A": [[-8.48, 0.67, 8.3], [-6.36, 1.43, 7.11], [-6.33, 2.72, 9.29], [-8.45, 4.35, 9.42], [-8.46, 5.94, 11.42], [-6.34, 1.45, 11.54], [-6.35, 2.99, 13.62], [-8.46, 4.49, 13.62], [-8.46, 0.0, 15.73], [-6.35, 1.5, 15.73], [-6.35, 2.99, 17.85], [-8.46, 4.49, 17.85], [-8.48, 0.06, 19.92], [-6.33, 1.47, 19.91], [-6.28, 3.03, 21.97], [-8.46, 4.47, 21.96], [-8.37, 0.04, 24.01], [-6.26, 1.47, 24.02], [-4.25, 0.67, 8.3], [-2.13, 1.43, 7.11], [-2.09, 2.72, 9.29], [-4.22, 4.35, 9.42], [-4.23, 5.94, 11.42], [-2.11, 1.45, 11.54], [-2.12, 2.99, 13.62], [-4.23, 4.49, 13.62], [-4.23, 0.0, 15.73], [-2.12, 1.5, 15.73], [-2.12, 2.99, 17.85], [-4.23, 4.49, 17.85], [-4.2, 5.95, 20.01], [-2.11, 1.49, 19.95], [-2.12, 3.04, 22.03], [-4.22, 4.54, 22.16], [-4.21, 0.11, 25.04], [-2.14, 1.47, 24.14], [-0.02, 0.67, 8.3], [-10.6, 1.43, 7.11], [-10.56, 2.72, 9.29], [-12.68, 4.35, 9.42], [-12.69, 5.94, 11.42], [-10.58, 1.45, 11.54], [-10.58, 2.99, 13.62], [0.0, 4.49, 13.62], [0.0, 0.0, 15.73], [-10.58, 1.5, 15.73], [-10.58, 2.99, 17.85], [0.0, 4.49, 17.85], [-0.03, 5.9, 20.05], [-10.62, 1.49, 19.98], [-10.67, 3.04, 22.06], [-0.03, 4.54, 22.23], [-11.97, 1.36, 26.29], [-10.32, 1.8, 24.34], [-5.92, 1.25, 50.49], [-1.49, 5.39, 50.24], [-4.01, 3.1, 50.24], [-12.28, 4.24, 48.67], [-2.75, 1.25, 48.69], [-4.35, 5.76, 47.12], [-1.15, 2.72, 47.12], [-5.93, 1.24, 45.39], [-2.76, 4.24, 45.39], [-1.17, 5.73, 43.65], [-4.34, 2.74, 43.65], [-12.28, 4.24, 42.13], [-2.76, 1.24, 42.13], [-4.34, 5.73, 40.61], [-1.17, 2.74, 40.61], [-5.93, 1.24, 38.87], [-2.76, 4.24, 38.87], [-1.17, 5.73, 37.12], [-4.34, 2.74, 37.12], [-12.28, 4.24, 35.61], [-2.76, 1.24, 35.61], [-4.34, 5.73, 34.09], [-1.17, 2.74, 34.09], [-5.93, 1.24, 32.34], [-2.76, 4.24, 32.34], [-1.24, 5.78, 30.58], [-4.33, 2.79, 30.6], [-12.28, 4.24, 29.19], [-2.85, 1.29, 28.97], [-4.94, 0.26, 27.5], [-0.96, 2.62, 27.61], [-2.75, 4.06, 25.82], [-12.27, 1.25, 50.49], [-7.84, 5.39, 50.24], [-10.35, 3.1, 50.24], [-5.93, 4.24, 48.67], [-9.1, 1.25, 48.69], [-10.7, 5.76, 47.12], [-7.5, 2.72, 47.12], [-12.28, 1.24, 45.39], [-9.11, 4.24, 45.39], [-7.52, 5.73, 43.65], [-10.69, 2.74, 43.65], [-5.93, 4.24, 42.13], [-9.11, 1.24, 42.13], [-10.69, 5.73, 40.61], [-7.52, 2.74, 40.61], [-12.28, 1.24, 38.87], [-9.11, 4.24, 38.87], [-7.52, 5.73, 37.12], [-10.69, 2.74, 37.12], [-5.93, 4.24, 35.61], [-9.11, 1.24, 35.61], [-10.69, 5.73, 34.09], [-7.52, 2.74, 34.09], [-12.28, 1.24, 32.34], [-9.11, 4.24, 32.34], [-7.53, 5.7, 30.65], [-10.65, 2.71, 30.62], [-5.96, 4.25, 29.08], [-9.12, 1.14, 29.08], [-10.71, 5.59, 27.58], [-7.19, 2.36, 27.65], [-8.58, 4.26, 25.85]], "largest_force_eV_per_A": 0.029}, "notes_on_the_results": {"known_limit": "Our DFT code often warns that a k-mesh, which is shifted off Γ, lacks the crystal's symmetry. For 107 bulk crystals with that warning, the HSE06 gaps were within 0.1 eV of VASP's. Its effect on the slabs is untested. ", "warnings": ["InGaSb₂'s bare levels, and so the dipole, are those of its partly filled plane, and may be far from a real surface's. So may the line-up, where the crystals hardly bond.", "r²SCAN inverts InGaSb₂'s bands, at least with spin–orbit coupling, so its shifts are those of its p and s levels at Γ, which were told apart once beforehand. Its edges are less sure for that.", "In r²SCAN's narrower gaps the two crystals' bands overlap, so charge that passes between them may make the offsets too small.", "The joined cell has rearranged, moving an atom of Cu in CuI by 2.6 Å, and another search could end elsewhere.", "The crystals have begun to react or mix, and the values include that. These atoms have lost at least half of their shortest bonds to their own crystal, and are bonded to the other: 1 Cu of CuI (from I to Sb).", "Alone, the slab of CuI has rearranged, moving an atom of Cu by 1.4 Å. Its bare levels are that slab's, and the work is measured against it.", "Alone, the slab of InGaSb₂ has rearranged, moving an atom of In by 1.4 Å. Its bare levels are that slab's, and the work is measured against it."]}, "run_times": ["structure search with the learned potential PET-MAD and D3 (118 atoms): 294 s on 16 vCPUs (AMD EPYC).", "r²SCAN+rVV10 potentials and edges of a bulk crystal in our DFT code, 2 runs (2 to 4 atoms): 4 to 13 s each on 16 vCPUs (AMD EPYC, Intel Xeon).", "HSE06 band edges of a bulk crystal in our DFT code, 2 runs (2 to 4 atoms): 6 to 7 s each on 16 vCPUs (AMD EPYC).", "r²SCAN+rVV10 relaxation of a slab in our DFT code, 5 runs (54 to 118 atoms): 84 to 723 s each on 16 vCPUs (AMD EPYC, Intel Xeon).", "r²SCAN+rVV10 single point of a slab in our DFT code, 5 runs (54 to 118 atoms): 47 to 312 s each on 16 vCPUs (AMD EPYC)."]}